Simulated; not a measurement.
{"film": "amorphous InGaZnO₄ of low density (5.53 g/cm³)", "defect": "one H in an oxygen vacancy", "series": "Single H atoms in oxygen vacancies in amorphous InGaZnO₄ of low density (5.53 g/cm³), from site to site", "method": "Plane-wave PAW DFT in our DFT code, at the one k-point (¼, ¼, ¼) and at the film's own fixed lattice. r²SCAN found the structures, with the middle of a smooth cutoff at 330 eV in the searches and then at 540 eV. HSE06, DD-PBE0 and HISS are single points at those structures, at 510 eV. DD-PBE0 has 1/ε∞ = 0.292 of exact exchange, by the film's calculated ε∞, and HISS is a double range-separated hybrid. An even number of electrons was relaxed without spin, and then tested for a lower magnetic state in r²SCAN, but in the hybrids only at saddles with a narrow gap. \"HSE06, relaxed\" is no single point, but has each structure converged again in HSE06. At each charge DFT relaxed starting structures about the site, and for a full shell that stayed there a learned potential proposed more. The lowest form at the site was taken, which needn't be the lowest in the cell. Where hops were searched, it then settled, step by step, into any lower minimum that it reaches with its electrons kept, either over less than 0.2 eV or, if that minimum is no hop away, by a way no higher than its lowest hop. Values are for the settled form unless they say otherwise. Only forms with the H on metal were searched, and a hydroxyl beside trapped electrons may lie lower. Further electrons count as the defect's if a metal within 4.2 Å of the H has a good share of them, so their trap may be a new bond beside it. Some starts at −1 moved metals or an O by 1 to 3 Å to make room for one, and how fast such a form arises is unknown. The learned potential followed up only the first round of those starts, and only where that gave a new or lower form. A hop moves an O or H by over 1.5 Å to another site, or changes what an H is bonded to. It keeps any trapped electrons at every minimum and saddle on its way, and in r²SCAN has a barrier back of at least 0.15 eV. Its barrier is r²SCAN's highest saddle over the start, with no zero-point energy or correction for images. Where it has several, those within 0.1 eV of that one were tested too, and some lower ones, as where its prefactor is large. Its rate adds the waiting time over any of them that lengthens the wait by a quarter or more in some method. An untested one may still be the slowest. A rate is along that one way, and counts no time in any minimum but the start. A hop's end may fall further. A single hop may be undone, so these aren't the activation energies of diffusion. Climbing-image nudged elastic bands (NEBs) ran towards the likeliest neighbouring minima. A saddle was sought at each hump, and any that converged was relaxed down both sides, until saddles, or NEBs with no hump, joined the two ends, or a few rounds had run. The lowest hops found are given, with each sort of end in turn. Rates are from harmonic transition-state theory with quantum modes and no thermal expansion, times Skodje and Truhlar's tunnelling factor for a parabolic barrier. A prefactor is one saddle's rate divided by exp(−barrier/kT), so it includes the zero-point energy, which the barrier leaves out. Every method's rate has r²SCAN's prefactor, in which any other mode within 15 cm⁻¹ of zero counts as 15. The modes are the whole cell's, at the lower cutoff. Structures and charges are r²SCAN's. In, Ga and Zn count as bonded to O within 2.65, 2.35 and 2.5 Å, and to H within 2.45, 2.2 and 2.25. A bond to O is broken or made if it passes that by 0.15 Å on both sides. Coordinates are in Å from the O, the vacant site, the H or the middle of two H.", "film's_making": "The film is modelled by 8 cubic, periodic and stoichiometric cells of 168 atoms, with no surface and no hydrogen of their own. A learned potential cooled each from a melt, at 10 K/ps from 1,900 to 700 K, in a swollen box that it then released, which left it less dense, with wider voids. r²SCAN relaxed the cells to zero pressure, though a cube keeps a shear stress of about 1 GPa, and aged them: it put a vacancy (neutral, and +2) or a proton at each O, or a hydride beside each metal atom, relaxed, undid that and relaxed again, and kept any form that was over 0.04 eV lower with no O–O or metal–metal bond. A wider search can still find lower ones. A sputtered or ALD film isn't made so, and its structure may differ.", "known_errors": "At 34 sites r²SCAN's search was repeated with twice the effort and another seed. Of their 50 lowest barriers, 37 stayed within 0.05 eV. The rest moved by a median of 24%, and three several-fold, mostly as the defect began in another form. At the full cutoff and with opposite finite differences, 12 hops' r²SCAN prefactors moved by 0.08 of a decade (root mean square; 20%), but the harmonic approximation itself wasn't tested. Converged again in cells eight times as large, in r²SCAN at the lower cutoff, 61 barriers moved by 0.10 eV (root mean square; 12% of their mean), and most where the defect rearranges the film widely. Nine more had saddles whose filled level lay over r²SCAN's conduction edge or within 0.3 eV of it, and at least four of those ionised. Even with their electrons kept at the defect, the nine fell by 25% on average (17% in HSE06 at those structures), and two by over 75%. At the same structures, 31 r²SCAN barriers differed in VASP by 0.05 eV (root mean square; 6%). Against the RPA at the same structures, 36 barriers of defects with H were on average 12% lower in r²SCAN, and 7 to 8% in HSE06 and DD-PBE0, while HISS's scattered by 12%. For 24 of bare vacancies, the root mean square difference was 5% in HSE06 and DD-PBE0, 10% in r²SCAN and 14% in HISS.", "lab_check": "We found no measured barrier or rate that is known to be this defect's, so these values are unchecked. Models of films' anneals and transistors' drift that were built on like calculations have missed their tests against measurements.", "cell": {"atoms": "In24 Ga24 Zn24 O96", "side_Å": 13.09, "film's_density_g/cm³": 5.53}, "site": "cell 5, site 152 (In2Zn), an O that was chosen at random, apart from its cell's others, but its defect then led to a lower form of the cell, in which it needn't be a typical one", "charges": [{"charge": "+1", "start": {"vacant_O_site_in_the_perfect_film": {"its_metals_(and_how_many_O_each_has)": "Zn at 1.96 Å (4 O), In at 2.06 Å (4 O), In at 2.08 Å (5 O)", "Bader_charge_e": -1.26, "electron's_potential_energy_over_the_mean_at_O_eV": 0.04}, "hydrogen_is": "H on metal", "hydrogen": [{"nearest_O_Å": 2.674, "its_metals": "In at 1.82 Å (4 O), In at 2.13 Å (5 O)", "Bader_charge_e": -0.41}]}, "search": "71 relaxations at neighbouring places, 50 NEBs and 59 saddles", "hops": [{"hop": "H moves among the metals", "saddles_on_the_way": 1, "H_moves_Å": [1.85], "film's_change": {"furthest_move": "Zn by 3.31 Å", "move_over_0.5_Å": "2 Zn, 3 O and 2 In", "bonds_broken": "4 In–O, 1 Ga–O and 3 Zn–O", "bonds_made": "3 In–O and 2 Zn–O"}, "saddle": {"its_unstable_mode_moves_most": "Zn", "hydrogen": [{"nearest_O_Å": 2.604, "its_metals": "In at 1.86 Å (4 O), In at 2.04 Å (5 O)", "Bader_charge_e": -0.43}], "moving_O's_metals": "Ga at 1.85 Å (4 O), Zn at 1.90 Å (3 O), Zn at 1.91 Å (4 O)", "atoms_within_3.5_Å_of_the_moving_O_xyz": "O 0.00 0.00 0.00; Ga -1.47 -1.12 0.05; Zn -0.25 1.88 -0.09; Zn 1.36 -0.20 1.32; O -1.46 -1.95 -1.65; In 0.27 -1.29 -2.66; O -3.00 -0.08 -0.13; O -1.23 -2.45 1.26; O 0.83 2.95 -1.16; O -1.59 2.72 0.92; O 1.39 -1.79 2.40; O 3.21 0.31 0.77; O 0.26 0.70 -3.38; H 1.60 -3.10 -0.18", "imaginary_wavenumber_cm⁻¹": 40}, "end": {"hydrogen_is": "H on metal", "hydrogen": [{"nearest_O_Å": 2.22, "its_metals": "In at 1.68 Å (3 O)", "Bader_charge_e": -0.22}]}, "end_over_the_start_eV": {"r²SCAN": 0.33, "HSE06": 0.16, "DD-PBE0": 0.05, "HISS": -0.23, "HSE06, relaxed": 0.15}, "barrier_eV": {"r²SCAN": 0.82, "HSE06": 0.74, "DD-PBE0": 0.68, "HISS": 0.54, "HSE06, relaxed": 0.73}, "barrier's_range_across_methods": {"eV": 0.29, "percent_of_their_mean": 41}, "repeats": [{"method": "Exact exchange with RPA correlation in our DFT code, on r²SCAN's orbitals, with a screening cutoff of 200 eV and at the same k-point and structures. The program warns of so coarse a mesh, but in one InGaZnO₄ cell a 2×2×2 one moved a level and two barriers by under 0.01 eV (about 1% of a barrier).", "barrier_eV": 0.81}], "zero-point_change_eV": 0.06, "rates": {"100 °C": {"prefactor_THz": 1.0, "log10_of_the_rate_per_second": {"r²SCAN": 0.9, "HSE06": 2.0, "DD-PBE0": 2.8, "HISS": 4.7, "HSE06, relaxed": 2.2}, "range_in_decades": 3.9, "H's_rate_over_D's": 1.0}, "250 °C": {"prefactor_THz": 1.5, "log10_of_the_rate_per_second": {"r²SCAN": 4.2, "HSE06": 5.0, "DD-PBE0": 5.6, "HISS": 7.0, "HSE06, relaxed": 5.2}, "range_in_decades": 2.8, "H's_rate_over_D's": 1.0}, "400 °C": {"prefactor_THz": 1.8, "log10_of_the_rate_per_second": {"r²SCAN": 6.1, "HSE06": 6.7, "DD-PBE0": 7.1, "HISS": 8.2, "HSE06, relaxed": 6.8}, "range_in_decades": 2.1, "H's_rate_over_D's": 1.0}}}, {"hop": "from H on metal to a hydroxyl", "saddles_on_the_way": 1, "H_moves_Å": [2.05], "film's_change": {"furthest_move": "In by 0.36 Å"}, "saddle": {"its_unstable_mode_moves_most": "H", "hydrogen": [{"nearest_O_Å": 1.405, "next_O_Å": 2.76, "between_those_O_Å": 3.33, "nearest_O's_metals": "Ga at 1.90 Å (4 O), Zn at 2.00 Å (4 O), Zn at 2.08 Å (4 O)", "its_metals": "In at 2.04 Å (4 O), Zn at 2.23 Å (4 O)", "Bader_charge_e": 0.01}], "atoms_within_3.5_Å_of_the_moving_H_xyz": "H 0.00 0.00 0.00; O -0.60 -0.78 -1.01; In -0.26 0.26 2.01; Zn -0.02 -2.19 0.40; In 2.49 0.78 -0.20; Zn -2.55 -0.31 -0.96; O 1.18 1.99 -1.50; O 1.93 -1.95 0.35; O -1.22 -1.75 1.99; O -2.39 1.86 -0.73; Ga -0.16 -1.81 -2.54; In -0.77 2.40 -1.94; O -2.28 1.16 2.10", "imaginary_wavenumber_cm⁻¹": 1294}, "end": {"hydrogen_is": "a hydroxyl", "hydrogen": [{"nearest_O_Å": 0.974, "next_O_Å": 2.49, "between_those_O_Å": 3.41, "nearest_O's_metals": "Ga at 1.93 Å (4 O), Zn at 2.10 Å (4 O), Zn at 2.17 Å (4 O)", "Bader_charge_e": 0.57}], "trapped_electrons": {"of_the_highest_filled_level": "In with 4 O has 23% (and gains 0.68 e), In with 4 O has 12% (and gains 0.33 e)", "closest_of_those_metals": "In–In at 3.32 Å, against 3.67 in the perfect film"}}, "end_over_the_start_eV": {"r²SCAN": 0.13, "HSE06": 0.06, "DD-PBE0": 0.1, "HISS": 0.24, "HSE06, relaxed": 0.05}, "barrier_eV": {"r²SCAN": 0.96, "HSE06": 0.98, "DD-PBE0": 1.04, "HISS": 1.19, "HSE06, relaxed": 0.98}, "barrier's_range_across_methods": {"eV": 0.23, "percent_of_their_mean": 22}, "zero-point_change_eV": -0.07, "rates": {"100 °C": {"prefactor_THz": 460.0, "log10_of_the_rate_per_second": {"r²SCAN": 1.7, "HSE06": 1.4, "DD-PBE0": 0.7, "HISS": -1.4, "HSE06, relaxed": 1.4}, "range_in_decades": 3.1, "H's_rate_over_D's": 4.0}, "250 °C": {"prefactor_THz": 140.0, "log10_of_the_rate_per_second": {"r²SCAN": 4.9, "HSE06": 4.7, "DD-PBE0": 4.2, "HISS": 2.7, "HSE06, relaxed": 4.7}, "range_in_decades": 2.2, "H's_rate_over_D's": 2.2}, "400 °C": {"prefactor_THz": 96.0, "log10_of_the_rate_per_second": {"r²SCAN": 6.8, "HSE06": 6.6, "DD-PBE0": 6.2, "HISS": 5.1, "HSE06, relaxed": 6.6}, "range_in_decades": 1.7, "H's_rate_over_D's": 1.8}}}, {"hop": "from H on metal to a hydroxyl", "saddles_on_the_way": 1, "H_moves_Å": [2.6], "film's_change": {"furthest_move": "In by 0.89 Å", "move_over_0.5_Å": "1 In", "bonds_broken": "1 In–O", "bonds_made": "1 In–O"}, "saddle": {"its_unstable_mode_moves_most": "H", "hydrogen": [{"nearest_O_Å": 1.394, "next_O_Å": 2.58, "between_those_O_Å": 3.1, "nearest_O's_metals": "In at 2.11 Å (4 O), In at 2.24 Å (5 O), In at 2.33 Å (6 O)", "its_metals": "In at 1.90 Å (4 O), In at 2.15 Å (4 O)", "Bader_charge_e": -0.01}], "atoms_within_3.5_Å_of_the_moving_H_xyz": "H 0.00 0.00 0.00; O 1.35 0.25 0.25; In -1.78 -0.23 0.64; In 1.05 0.47 -1.82; O -0.44 -1.59 1.98; In 0.71 1.79 1.88; O 0.43 -2.58 -1.01; O -1.28 1.04 2.29; In 0.99 -2.78 1.09; Zn -1.52 -2.56 -1.15; O 0.76 3.29 0.19; O -0.31 1.59 -3.02", "imaginary_wavenumber_cm⁻¹": 1276}, "end": {"hydrogen_is": "a hydroxyl", "hydrogen": [{"nearest_O_Å": 0.982, "next_O_Å": 1.87, "between_those_O_Å": 2.83, "nearest_O's_metals": "In at 2.23 Å (5 O), In at 2.29 Å (4 O), In at 2.32 Å (6 O)", "Bader_charge_e": 0.58}], "trapped_electrons": {"of_the_highest_filled_level": "In with 4 O has 24% (and gains 0.66 e), In with 4 O has 15% (and gains 0.33 e)", "closest_of_those_metals": "In–In at 3.22 Å, against 3.67 in the perfect film"}}, "end_over_the_start_eV": {"r²SCAN": -0.06, "HSE06": -0.2, "DD-PBE0": -0.17, "HISS": -0.09, "HSE06, relaxed": -0.2}, "barrier_eV": {"r²SCAN": 1.23, "HSE06": 1.19, "DD-PBE0": 1.21, "HISS": 1.3, "HSE06, relaxed": 1.19}, "barrier's_range_across_methods": {"eV": 0.11, "percent_of_their_mean": 9}, "zero-point_change_eV": -0.04, "rates": {"100 °C": {"prefactor_THz": 90.0, "log10_of_the_rate_per_second": {"r²SCAN": -2.6, "HSE06": -2.0, "DD-PBE0": -2.4, "HISS": -3.6, "HSE06, relaxed": -2.1}, "range_in_decades": 1.5, "H's_rate_over_D's": 3.6}, "250 °C": {"prefactor_THz": 36.0, "log10_of_the_rate_per_second": {"r²SCAN": 1.7, "HSE06": 2.1, "DD-PBE0": 1.9, "HISS": 1.1, "HSE06, relaxed": 2.1}, "range_in_decades": 1.1, "H's_rate_over_D's": 2.1}, "400 °C": {"prefactor_THz": 26.0, "log10_of_the_rate_per_second": {"r²SCAN": 4.2, "HSE06": 4.5, "DD-PBE0": 4.3, "HISS": 3.7, "HSE06, relaxed": 4.5}, "range_in_decades": 0.8, "H's_rate_over_D's": 1.7}}}], "notes": ["The search ended while the defect was still finding lower forms, so few of this one's hops were tried."]}], "note_on_the_runs": "A run of rough relaxations has up to four, with the time of all and the steps of the longest.", "run_times": ["rough r²SCAN relaxations of a search, in our DFT code, 32 runs (168 atoms): 316 to 680 s each on 8 vCPUs (AMD EPYC, Intel Xeon).", "rough r²SCAN bands, with their saddles and descents, in our DFT code, 84 runs (168 atoms): 97 to 2,068 s each on 8 vCPUs (AMD EPYC, AMD EPYC 9755, Intel Xeon).", "rough r²SCAN relaxations of a search, in our DFT code, 9 runs (168 atoms): 490 to 1,665 s each on 4 vCPUs (AMD EPYC, AMD EPYC 9755, Intel Xeon).", "r²SCAN saddle search and single point, in our DFT code, 3 runs (168 atoms): 451 to 793 s each on 8 vCPUs (AMD EPYC, AMD EPYC 9755).", "single points in HSE06, DD-PBE0, HISS, with the search for lower states, in our DFT code, 5 runs (168 atoms): 40 to 45 s each on one H100.", "HSE06 saddle search and single point, in our DFT code, 3 runs (168 atoms): 30 to 34 s each on one H100.", "r²SCAN relaxation and single point, in our DFT code, 3 runs (168 atoms): 240 to 320 s each on 8 vCPUs (AMD EPYC, AMD EPYC 9755, Intel Xeon).", "single points in HSE06, DD-PBE0, HISS, with the search for lower states, in our DFT code (168 atoms): 44 s on one H200.", "HSE06 relaxation and single point, in our DFT code (168 atoms): 29 s on one H200.", "the whole cell's rough r²SCAN force constants, by finite differences, in our DFT code, 4 runs (168 atoms): 170 to 190 s each on one H100.", "HSE06 relaxation and single point, in our DFT code, 2 runs (168 atoms): 23 s each on one H100.", "single point with r²SCAN, then the RPA, in our DFT code, 2 runs (168 atoms): 101 to 106 s each on one H100."]}